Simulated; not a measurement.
{"property": "nucleation of a metal on a surface: a small cluster, flat against heaped", "metal": "Zn", "atoms": 3, "substrate": "Ru(0001), with a full layer of H in fcc hollows", "series": ["Zn clusters on Ru(0001), with a full layer of H in fcc hollows, by the number of atoms", "Clusters of 3 atoms on Ru(0001), with a full layer of H in fcc hollows, by the metal", "Clusters of 3 Zn atoms, by the substrate"], "slab": "The slab was cut from the bulk crystal, with 4 atomic layers. The lowest 2 are held at the bulk's places. Its cell has 80 atoms.", "method": "Plane-wave PAW DFT, with a dipole correction, a 3×3 k-mesh and 0.15 eV of Gaussian smearing, from which the energies are extrapolated to none. r²SCAN+rVV10 (cutoff 510 eV) chose the structures. RPBE (510 eV) and PBEsol (510 eV) relaxed those again wherever they give a value, with no wider search. All are on r²SCAN+rVV10's lattice. In the DFT code each final energy had a search for lower electronic states with collinear spins, which doesn't try every magnetic order. There is no spin–orbit, zero-point or thermal term, and no vibrations were calculated. The free atom is in each method's lowest state, which needn't be the real atom's.", "search": "The learned potentials PET-MAD-S v1.6.0 and PET-OMat-S v1.0.0 (with D3) and a third one relaxed 370 random, grown and altered starts, and any that split or came within 4.3 Å of its periodic image was dropped. r²SCAN+rVV10 at 450 eV on a 2×2 k-mesh shifted off Γ began to relax 18 of their low structures, and went on with 8, of which 3 had the full settings. A potential also chose some of the relaxations' steps, but every structure here ends on DFT's own forces (at most 0.06 eV/Å, or 0.08 in the other relaxed methods).", "definitions": "A cluster is heaped if an atom sits on top of others, or stands over 1.2 Å above one and clearly further from the slab, so an upright one counts. Any other is called flat, and can be tilted, puckered or even three-dimensional. Either may be a saddle. One under which a bond of the slab has parted counts apart, as reacted. Reactions, alloying and defects weren't searched for. But for their difference, the energies are of the lower of flat and heaped, and a positive binding is a gain.", "known_errors": "This method missed our own marks against measurements. In r²SCAN+rVV10, dimers' binding on metals had a median error of 47% (0.09 eV; always guessing the measured median gives 34%), too strong in 6 of 14, with the right sign in 10 of 11 changes over 0.1 eV. Lone atoms' binding, nearly all on metals, had a median error of 26% (0.53 eV; always guessing the measured median gives 15%), too strong in 21 of 26, with the right sign in 48 of 62 changes over 0.1 eV. Whether the flat cluster of six is the lower gave the observed wetting in 50 of 59 pairs, and wrongly said 'wets' in 9 and 'does not wet' in 0, while guessing that metals alone are wetted gets 50. No nitride, silica or passivated face was among these. A search of twice the effort from another seed, on 25 random pairs of this sort, ended over 0.1 eV lower for 8 of 129 structures and as much higher for 1 (by at most 1.2 eV, or 11% of that one's binding against free atoms). It found 6 forms that the first hadn't, and missed 3. With a denser mesh (and a metal one layer thicker) or a wider sheet, the binding per atom of 12 clusters of four against free atoms moved by at most 0.09 eV (2%). Heaped less flat moved by at most 0.11 eV (10% of its mean size), but for one case whose new search missed the lowest heap, by 2.0 eV.", "energies_eV": {"heaped less flat, for the whole cluster (positive if flat is lower)": {"r²SCAN+rVV10": 0.45, "RPBE": -0.07, "PBEsol": 0.62}, "binding per atom, against lone adatoms": {"r²SCAN+rVV10": 0.48, "PBEsol": 0.45}, "binding of the last atom, against a lone adatom": {"r²SCAN+rVV10": 0.74}, "energy per atom over the bulk metal": {"r²SCAN+rVV10": 0.51, "RPBE": 0.47, "PBEsol": 0.44}, "binding per atom, against free atoms": {"r²SCAN+rVV10": 1.18, "RPBE": 0.27, "PBEsol": 1.14}}, "agreement_on_the_sign": {"heaped less flat, for the whole cluster (positive if flat is lower)": "the methods disagree", "binding per atom, against lone adatoms": "all 2 methods agree"}, "structures_in_r²SCAN+rVV10": {"surface_cell_ang": [[10.79, 0.0], [-5.39, 9.34]], "flat": {"shape": "planar", "raised_atoms": 0, "distances_between_neighbours_ang": [2.5, 2.5, 2.5], "each_atom's_nearest_in_the_slab_ang": ["H 2.00, H 2.20, H 2.20, Ru 2.61, Ru 2.61, Ru 2.67", "H 2.00, H 2.20, H 2.20, Ru 2.61, Ru 2.61, Ru 2.67", "H 2.00, H 2.20, H 2.20, Ru 2.61, Ru 2.61, Ru 2.67"], "heights_over_the_clean_slab's_highest_atom_but_H_ang": [2.12, 2.12, 2.12], "largest_move_of_a_slab_atom_but_H_ang": 0.13, "bader_charge_e": 1.04, "atoms'_Hirshfeld_moments_muB": [0.0, 0.0, 0.0], "moment_of_the_cell_muB": 0.0, "work_function_eV": 4.38, "binding_within_the_cluster_lifted_off_and_frozen_eV": 0.36, "binding_of_that_frozen_cluster_to_the_slab_eV": 3.17, "distance_to_its_periodic_image_ang": 8.3, "atoms_from_its_middle_ang": ["Zn 0.00 -1.44 0.00", "Zn 1.25 0.72 0.00", "Zn -1.25 0.72 0.00"], "nearest_slab_atoms_ang": ["H 2.74 1.58 -1.01", "H 0.00 -3.17 -1.01", "H -2.74 1.58 -1.01", "H 0.00 2.31 -0.87", "H -2.01 -1.16 -0.87", "H 2.00 -1.16 -0.87", "Ru -1.35 -2.34 -2.05", "Ru 1.35 2.34 -2.05", "Ru -1.35 2.34 -2.05", "Ru 2.70 -0.01 -2.05", "Ru -2.70 -0.01 -2.05", "Ru 1.35 -2.34 -2.05", "Ru 0.00 0.00 -2.24", "H 4.08 -0.72 -1.08", "H 2.67 -3.17 -1.08", "H -4.08 -0.73 -1.08", "H -2.67 -3.17 -1.08", "H 1.41 3.89 -1.08", "H -1.41 3.89 -1.08"]}, "heaped": {"shape": "planar", "raised_atoms": 1, "distances_between_neighbours_ang": [2.37, 2.39], "each_atom's_nearest_in_the_slab_ang": ["H 2.16, H 2.18, H 2.23, Ru 2.54", "H 2.80, H 2.91", "H 1.93, H 2.01, H 2.10, Ru 2.65, Ru 2.73, Ru 2.78"], "heights_over_the_clean_slab's_highest_atom_but_H_ang": [2.57, 3.52, 2.23], "largest_move_of_a_slab_atom_but_H_ang": 0.04, "bader_charge_e": 0.84, "atoms'_Hirshfeld_moments_muB": [0.0, 0.0, 0.0], "moment_of_the_cell_muB": 0.0, "work_function_eV": 4.3, "binding_within_the_cluster_lifted_off_and_frozen_eV": -0.11, "binding_of_that_frozen_cluster_to_the_slab_eV": 3.19, "distance_to_its_periodic_image_ang": 6.7, "atoms_from_its_middle_ang": ["Zn -1.36 -1.63 -0.20", "Zn 0.06 0.04 0.75", "Zn 1.31 1.59 -0.54"], "nearest_slab_atoms_ang": ["H 2.66 2.33 -1.70", "H -0.13 2.36 -1.73", "H 1.31 -0.13 -1.76", "H -0.05 -2.40 -1.74", "H -2.77 -2.38 -1.70", "H -1.43 -0.03 -1.75", "Ru -1.44 -1.62 -2.74", "Ru 1.27 3.08 -2.74", "Ru 2.64 0.72 -2.76", "Ru -0.10 0.73 -2.78", "H 1.27 4.60 -1.71", "H 3.95 -0.04 -1.72"]}}, "lone_adatom": {"binding_against_the_free_atom_eV": {"r²SCAN+rVV10": 0.7, "PBEsol": 0.69}, "in_r²SCAN+rVV10": {"each_atom's_nearest_in_the_slab_ang": ["H 1.98, H 1.98, H 1.98, Ru 2.61, Ru 2.61, Ru 2.61"], "heights_over_the_clean_slab's_highest_atom_but_H_ang": [2.09], "largest_move_of_a_slab_atom_but_H_ang": 0.05, "bader_charge_e": 0.46, "atoms'_Hirshfeld_moments_muB": [0.0], "moment_of_the_cell_muB": 0.0, "work_function_eV": 4.58}}, "free_atom's_unpaired_electrons": {"r²SCAN+rVV10": 0.0, "RPBE": 0.0, "PBEsol": 0.0}, "bulk_metal_cohesive_energy_eV": {"r²SCAN+rVV10": 1.69, "RPBE": 0.74, "PBEsol": 1.58}, "clean_slab_in_r²SCAN+rVV10": {"work_function_eV": 5.06}, "other_runs": "Those of the lone adatom, the clean slab and the other references are in this pair's record of two atoms, and each smaller cluster's in its own.", "run_times": ["relaxations with a learned potential, and not DFT, 4 runs (83 atoms): 1 to 8 s each on one shared H100.", "search for a cluster's structures on the learned potential PET-MAD-S v1.6.0 (83 atoms): 475 s on 8 vCPUs (AMD EPYC).", "search for a cluster's structures on the learned potential PET-OMat-S v1.0.0 (83 atoms): 275 s on 8 vCPUs (AMD EPYC).", "r²SCAN+rVV10 points of a first look at a cluster, in the DFT code, 8 runs (83 atoms): 10 to 16 s each on one H100.", "r²SCAN+rVV10 points of a first look at a cluster (first steps chosen on PET-MAD-S v1.6.0, corrected to them), in the DFT code, 6 runs (83 atoms): 18 to 32 s each on one H100.", "r²SCAN+rVV10 points of a first look at a cluster (first steps chosen on PET-OMat-S v1.0.0, corrected to them), in the DFT code, 4 runs (83 atoms): 16 to 17 s each on one H100.", "r²SCAN+rVV10 points that relax a cluster (first steps chosen on PET-MAD-S v1.6.0, corrected to them), in the DFT code (83 atoms): 20 s on one H100.", "r²SCAN+rVV10 points that relax a cluster, with the search for lower states (first steps chosen on PET-MAD-S v1.6.0, corrected to them), in the DFT code (83 atoms): 64 s on one H100.", "r²SCAN+rVV10 points that relax a cluster, with the search for lower states (first steps chosen on PET-OMat-S v1.0.0, corrected to them), in the DFT code (83 atoms): 52 s on one H100.", "r²SCAN+rVV10 points that relax a cluster, with the search for lower states, in the DFT code (83 atoms): 41 s on one H100.", "RPBE points that relax a cluster, with the search for lower states (first steps chosen on PET-MAD-S v1.6.0, corrected to them), in the DFT code (83 atoms): 32 s on one H100.", "PBEsol points that relax a cluster, with the search for lower states (first steps chosen on PET-MAD-S v1.6.0, corrected to them), in the DFT code (83 atoms): 35 s on one H100.", "r²SCAN+rVV10 single points of a cluster lifted off its slab, with the search for lower states, in the DFT code, 2 runs (3 atoms): 9 s each on one H100.", "RPBE points that relax a cluster, with the search for lower states, in the DFT code (83 atoms): 28 s on one H100.", "PBEsol points that relax a cluster, with the search for lower states, in the DFT code (83 atoms): 23 s on one H100."]}